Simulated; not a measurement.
{"formula": "Hf4AlGe", "space_group": "I422", "property": "Bader charges", "method": {"name": "r²SCAN, with Bader's analysis of the density", "program": "our DFT code", "known_error": "In our tests on over 100 crystals, our DFT code's and VASP's mean charges of an element differed by 0.01 e in the median, and by about 0.3 e at most, in perchlorates, where our DFT code's match a calculation with all the electrons."}, "notes": ["A Bader charge is not an oxidation state: in a salt it's usually smaller, and in an alloy it also counts how the atoms share the space.", "Our own script averages the atoms' charges, and gives any maximum of the density on a bond between two like atoms of a non-metal or metalloid to those atoms.", "Electrons between the atoms, as in an electride, count as an atom's unless the density has a maximum there.", "The values leave out spin–orbit coupling."], "caution": "The crystal's structure or ground state is in some doubt; see the notes after the results.", "values": {"mean_charges_e": {"Hf": 0.74, "Al": -0.78, "Ge": -2.17}, "mean_basin_volumes_Å3": {"Hf": 18.8, "Al": 18.4, "Ge": 24.3}}, "structure": {"cell": {"a": 6.701, "c": 5.251}, "sites": [["Hf", "8j", 0.1532, 0.6532, 0.25], ["Al", "2a", 0, 0, 0], ["Ge", "2b", 0, 0, 0.5]], "relaxed_in": "r²SCAN", "starting_structure": "a guess, made by putting other elements into another crystal's structure, and relaxing or resizing it with learned potentials"}, "ground_state": {"method": "r²SCAN", "program": "our DFT code", "energy_above_hull_meV_per_atom": 0, "magnetic_order": "none"}, "notes_on_the_results": {"notes": ["The remaining notes are on the crystal's structure and ground state.", "Learned potentials relaxed some other structures of this formula and put them higher, and DFT didn't calculate them, so one may still be lower."]}, "run_times": {"this_property": ["Our DFT code, r²SCAN single point with Bader charges (6 atoms, 720 k-points): 39 s on 4 vCPUs (AMD EPYC)."]}}